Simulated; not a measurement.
{"property": "nucleation of a metal on a surface: a small cluster, flat against heaped", "metal": "In", "atoms": 2, "substrate": "TiN(111), with a full layer of NH in the places of the next N", "series": ["In clusters on TiN(111), with a full layer of NH in the places of the next N, by the number of atoms", "Clusters of 2 atoms on TiN(111), with a full layer of NH in the places of the next N, by the metal", "Clusters of 2 In atoms, by the substrate"], "slab": "The slab was cut from the bulk crystal, with 7 atomic layers, of which 4 are Ti. The lowest 3 are held at the bulk's places. A held layer of O covers its back. Its cell has 120 atoms. The full, ordered layer is an idealised ending.", "method": "Plane-wave PAW DFT, with a dipole correction, a 3×3 k-mesh and 0.15 eV of Gaussian smearing, from which the energies are extrapolated to none. r²SCAN+rVV10 (cutoff 570 eV) chose the structures. RPBE (510 eV) and PBEsol (510 eV) relaxed those again wherever they give a value, with no wider search. All are on r²SCAN+rVV10's lattice. In the DFT code each final energy had a search for lower electronic states with collinear spins, which doesn't try every magnetic order. There is no spin–orbit, zero-point or thermal term, and no vibrations were calculated. The free atom is in each method's lowest state, which needn't be the real atom's.", "search": "The learned potentials PET-MAD-S v1.6.0 and PET-OMat-S v1.0.0 (with D3) and a third one relaxed 406 random, grown and altered starts, some of them as deep as the lone adatom, and any that split or came within 4.3 Å of its periodic image was dropped. r²SCAN+rVV10 at 450 eV on a 2×2 k-mesh shifted off Γ began to relax 15 of their low structures, and went on with 10, of which 6 had the full settings. A potential also chose some of the relaxations' steps, but every structure here ends on DFT's own forces (at most 0.06 eV/Å, or 0.08 in the other relaxed methods).", "definitions": "A cluster is heaped if an atom sits on top of others, or stands over 1.2 Å above one and clearly further from the slab, so an upright one counts. Any other is called flat, and can be tilted, puckered or even three-dimensional. Either may be a saddle. One under which a bond of the slab has parted counts apart, as reacted. Reactions, alloying and defects weren't searched for. But for their difference, the energies are of the lower of flat and heaped, and a positive binding is a gain.", "known_errors": "This method missed our own marks against measurements. In r²SCAN+rVV10, dimers' binding on metals had a median error of 47% (0.09 eV; always guessing the measured median gives 34%), too strong in 6 of 14, with the right sign in 10 of 11 changes over 0.1 eV. Lone atoms' binding, nearly all on metals, had a median error of 26% (0.53 eV; always guessing the measured median gives 15%), too strong in 21 of 26, with the right sign in 48 of 62 changes over 0.1 eV. Whether the flat cluster of six is the lower gave the observed wetting in 50 of 59 pairs, and wrongly said 'wets' in 9 and 'does not wet' in 0, while guessing that metals alone are wetted gets 50. No nitride, silica or passivated face was among these. A search of twice the effort from another seed, on 25 random pairs of this sort, ended over 0.1 eV lower for 8 of 129 structures and as much higher for 1 (by at most 1.2 eV, or 11% of that one's binding against free atoms). It found 6 forms that the first hadn't, and missed 3. With a denser mesh (and a metal one layer thicker) or a wider sheet, the binding per atom of 12 clusters of four against free atoms moved by at most 0.09 eV (2%). Heaped less flat moved by at most 0.11 eV (10% of its mean size), but for one case whose new search missed the lowest heap, by 2.0 eV.", "energies_eV": {"heaped less flat, for the whole cluster (positive if flat is lower)": {"r²SCAN+rVV10": 0.91, "RPBE": 0.37, "PBEsol": 0.96}, "binding per atom, against lone adatoms": {"r²SCAN+rVV10": -0.12, "RPBE": -0.13, "PBEsol": -0.11}, "binding of the last atom, against a lone adatom": {"r²SCAN+rVV10": -0.24, "RPBE": -0.26, "PBEsol": -0.21}, "binding per atom, against free atoms": {"r²SCAN+rVV10": 1.89, "RPBE": 1.04, "PBEsol": 1.99}}, "agreement_on_the_sign": {"heaped less flat, for the whole cluster (positive if flat is lower)": "all 3 methods agree", "binding per atom, against lone adatoms": "all 3 methods agree"}, "changes_of_form": ["Of the heaped structures that r²SCAN+rVV10 followed, 5 became flat. So the one that is given may be barely stable, or a saddle."], "structures_in_r²SCAN+rVV10": {"surface_cell_ang": [[10.35, 0.0], [-5.17, 8.96]], "flat": {"shape": "a line", "raised_atoms": 0, "distances_between_neighbours_ang": [3.33], "each_atom's_nearest_in_the_slab_ang": ["N 2.35, N 2.35, H 2.49, H 2.50, N 2.52, H 2.63", "N 2.35, N 2.35, H 2.49, H 2.50, N 2.54, H 2.63"], "heights_over_the_clean_slab's_highest_atom_but_H_ang": [1.78, 1.79], "largest_move_of_a_slab_atom_but_H_ang": 0.15, "bader_charge_e": 1.28, "atoms'_Hirshfeld_moments_muB": [0.0, 0.0], "moment_of_the_cell_muB": 0.0, "work_function_eV": 3.3, "binding_within_the_cluster_lifted_off_and_frozen_eV": 1.32, "binding_of_that_frozen_cluster_to_the_slab_eV": 2.45, "distance_to_its_periodic_image_ang": 7.6, "atoms_from_its_middle_ang": ["In -1.45 -0.83 0.00", "In 1.45 0.83 0.00"], "nearest_slab_atoms_ang": ["N 2.10 -0.66 -1.69", "N 2.10 2.30 -1.71", "N -0.49 -2.16 -1.69", "N -3.06 -0.68 -1.71", "H 2.37 2.93 -0.95", "H -3.74 -0.62 -0.95", "H 2.39 -1.29 -0.94", "H -0.11 -2.73 -0.93", "N -0.50 0.84 -1.64", "H -0.88 1.54 -1.00", "Ti 2.98 0.82 -2.84", "Ti -2.22 -2.18 -2.84", "H 4.68 0.83 -0.75", "H -3.08 -3.65 -0.75", "Ti 0.38 -0.67 -2.82"]}, "heaped": {"shape": "a line", "raised_atoms": 1, "distances_between_neighbours_ang": [3.01], "each_atom's_nearest_in_the_slab_ang": ["H 4.09", "N 2.26, N 2.30, N 2.30, H 2.50, H 2.50, H 2.51"], "heights_over_the_clean_slab's_highest_atom_but_H_ang": [4.46, 1.62], "largest_move_of_a_slab_atom_but_H_ang": 0.11, "bader_charge_e": 0.76, "atoms'_Hirshfeld_moments_muB": [0.5, 0.1], "moment_of_the_cell_muB": 0.7, "work_function_eV": 3.17, "binding_within_the_cluster_lifted_off_and_frozen_eV": 1.42, "binding_of_that_frozen_cluster_to_the_slab_eV": 1.45, "distance_to_its_periodic_image_ang": 9.8, "atoms_from_its_middle_ang": ["In -0.31 0.40 1.42", "In 0.31 -0.40 -1.42"], "nearest_slab_atoms_ang": ["N 1.15 -1.86 -2.93", "N -1.41 -0.39 -2.95", "N 1.15 1.09 -2.95", "H -2.08 -0.40 -2.17", "H 1.49 1.67 -2.17", "H 1.50 -2.47 -2.19", "Ti -0.58 -1.90 -4.10", "Ti 2.05 -0.38 -4.10", "Ti -0.58 1.13 -4.10"]}}, "lone_adatom": {"binding_against_the_free_atom_eV": {"r²SCAN+rVV10": 2.01, "RPBE": 1.17, "PBEsol": 2.1}, "in_r²SCAN+rVV10": {"each_atom's_nearest_in_the_slab_ang": ["N 2.38, N 2.38, N 2.38, H 2.52, H 2.52, H 2.52"], "heights_over_the_clean_slab's_highest_atom_but_H_ang": [1.73], "largest_move_of_a_slab_atom_but_H_ang": 0.08, "bader_charge_e": 0.64, "atoms'_Hirshfeld_moments_muB": [0.0], "moment_of_the_cell_muB": 0.0, "work_function_eV": 3.05}}, "free_atom's_unpaired_electrons": {"r²SCAN+rVV10": 1.0, "RPBE": 1.0, "PBEsol": 1.0}, "clean_slab_in_r²SCAN+rVV10": {"work_function_eV": 2.51}, "run_times": ["relaxations with a learned potential, and not DFT, 6 runs (121 to 122 atoms): 1 to 20 s each on one shared H100.", "search for a cluster's structures on the learned potential PET-MAD-S v1.6.0, 2 runs (121 to 122 atoms): 280 to 943 s each on 8 vCPUs (AMD EPYC).", "search for a cluster's structures on the learned potential PET-OMat-S v1.0.0, 2 runs (121 to 122 atoms): 289 to 809 s each on 8 vCPUs (AMD EPYC).", "r²SCAN+rVV10 points of a first look at a cluster, in the DFT code, 8 runs (121 to 122 atoms): 87 to 258 s each on 8 vCPUs (AMD EPYC, AMD EPYC 9755, Intel Xeon).", "r²SCAN+rVV10 points of a first look at a cluster (first steps chosen on PET-MAD-S v1.6.0, corrected to them), in the DFT code, 5 runs (121 to 122 atoms): 66 to 181 s each on 8 vCPUs (AMD EPYC, Intel Xeon).", "r²SCAN+rVV10 points of a first look at a cluster (first steps chosen on PET-OMat-S v1.0.0, corrected to them), in the DFT code, 10 runs (121 to 122 atoms): 67 to 283 s each on 8 vCPUs (AMD EPYC, AMD EPYC 9755, Intel Xeon).", "r²SCAN+rVV10 points that relax a cluster (first steps chosen on PET-OMat-S v1.0.0, corrected to them), in the DFT code, 3 runs (122 atoms): 229 to 382 s each on 8 vCPUs (AMD EPYC, AMD EPYC 9755, Intel Xeon).", "r²SCAN+rVV10 points that relax a cluster, with the search for lower states (first steps chosen on PET-OMat-S v1.0.0, corrected to them), in the DFT code, 4 runs (122 atoms): 565 to 1,374 s each on 32 vCPUs (AMD EPYC, AMD EPYC 9755).", "r²SCAN+rVV10 points that relax a cluster, with the search for lower states, in the DFT code, 6 runs (121 to 122 atoms): 565 to 10,687 s each on 32 vCPUs (AMD EPYC, AMD EPYC 9755, Intel Xeon).", "r²SCAN+rVV10 points that relax a cluster, with the search for lower states (first steps chosen on PET-MAD-S v1.6.0, corrected to them), in the DFT code, 3 runs (121 to 122 atoms): 466 to 10,277 s each on 32 vCPUs (AMD EPYC, Intel Xeon).", "search for a cluster's structures at the lone adatom's depth, on the learned potential PET-MAD-S v1.6.0 (122 atoms): 80 s on 16 vCPUs (Intel Xeon).", "search for a cluster's structures at the lone adatom's depth, on the learned potential PET-OMat-S v1.0.0 (122 atoms): 59 s on 16 vCPUs (Intel Xeon).", "RPBE points that relax a cluster, with the search for lower states (first steps chosen on PET-OMat-S v1.0.0, corrected to them), in the DFT code (122 atoms): 380 s on 32 vCPUs (Intel Xeon).", "PBEsol points that relax a cluster, with the search for lower states (first steps chosen on PET-OMat-S v1.0.0, corrected to them), in the DFT code (122 atoms): 263 s on 32 vCPUs (AMD EPYC).", "r²SCAN+rVV10 single points of a cluster lifted off its slab, with the search for lower states, in the DFT code, 2 runs (2 atoms): 144 s each on 8 vCPUs (AMD EPYC 9755).", "RPBE points that relax a cluster, with the search for lower states, in the DFT code (122 atoms): 1,885 s on 32 vCPUs (Intel Xeon).", "PBEsol points that relax a cluster, with the search for lower states, in the DFT code (122 atoms): 345 s on 32 vCPUs (AMD EPYC).", "r²SCAN+rVV10 relaxation of a clean slab (120 atoms): 692 s on 16 vCPUs (AMD EPYC).", "test of whether clusters break a slab's bonds, on the learned potential PET-MAD-S v1.6.0 (124 atoms): 141 s on 4 vCPUs (Intel Xeon).", "test of whether clusters break a slab's bonds, on the learned potential PET-OMat-S v1.0.0 (124 atoms): 126 s on 4 vCPUs (Intel Xeon).", "drawing of a cluster's random starts, 8 runs (121 to 124 atoms): 3 to 4 s each on 4 vCPUs (AMD EPYC).", "RPBE relaxation of a clean slab, 2 runs (120 atoms): 38 to 334 s each on 16 vCPUs (AMD EPYC).", "RPBE points that relax a cluster, with the search for lower states (first steps chosen on PET-MAD-S v1.6.0, corrected to them), in the DFT code, 2 runs (121 atoms): 286 to 579 s each on 32 vCPUs (AMD EPYC, Intel Xeon).", "PBEsol relaxation of a clean slab, 2 runs (120 atoms): 32 to 488 s each on 16 vCPUs (AMD EPYC).", "PBEsol points that relax a cluster, with the search for lower states (first steps chosen on PET-MAD-S v1.6.0, corrected to them), in the DFT code, 2 runs (121 atoms): 200 to 391 s each on 32 vCPUs (AMD EPYC, AMD EPYC 9755).", "r²SCAN+rVV10 points of a first look at a cluster, in the DFT code, 4 runs (121 atoms): 120 to 436 s each on 16 vCPUs (AMD EPYC, Intel Xeon).", "r²SCAN+rVV10 points of a first look at a cluster (first steps chosen on PET-MAD-S v1.6.0, corrected to them), in the DFT code, 2 runs (121 atoms): 244 to 266 s each on 16 vCPUs (AMD EPYC, Intel Xeon).", "r²SCAN+rVV10 points of a first look at a cluster (first steps chosen on PET-OMat-S v1.0.0, corrected to them), in the DFT code, 2 runs (121 atoms): 301 to 309 s each on 16 vCPUs (AMD EPYC, Intel Xeon).", "r²SCAN+rVV10 single point of a clean slab, with the search for lower states, in the DFT code (120 atoms): 628 s on 16 vCPUs (AMD EPYC).", "r²SCAN+rVV10 states of a free atom in the DFT code (1 atoms): 224 s on 8 vCPUs (AMD EPYC).", "RPBE single point of a clean slab, with the search for lower states, in the DFT code (120 atoms): 284 s on 16 vCPUs (AMD EPYC).", "RPBE states of a free atom in the DFT code (1 atoms): 85 s on 8 vCPUs (Intel Xeon).", "PBEsol single point of a clean slab, with the search for lower states, in the DFT code (120 atoms): 279 s on 16 vCPUs (AMD EPYC).", "PBEsol states of a free atom in the DFT code (1 atoms): 118 s on 8 vCPUs (AMD EPYC)."]}